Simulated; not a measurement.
{"property": "binding of a point defect to a dislocation", "host": "Ir", "host_structure": "fcc", "dislocation": "1/2⟨110⟩ 60° dislocation", "burgers_vector": "1/2⟨110⟩, 2.71 Å long", "line": "⟨110⟩", "glide_plane": "{111}", "defect": "Ta in place of Ir", "series": ["Substitutes for Ir, and its vacancy, at the 1/2⟨110⟩ 60° dislocation in Ir, by defect", "Ta in place of Ir at the dislocations of Ir, by dislocation", "Substitutional Ta at the 1/2⟨110⟩ 60° dislocation in fcc elements, by host"], "definition": "The defect's energy in the perfect crystal less that at its best place found at the core, each over the same cell without it, so that a positive value means attraction. The defect is defined by the atoms added and removed, and may take any shape.", "cell": "A periodic cell of 630 atoms, 8.1 Å long along the line, has two straight dislocations of opposite sign. Each lies 24 Å from the nearest other, and the cell was strained to cancel its mean normal stresses across the line, which leaves shear stresses of up to 2.5 GPa. Like dislocations repeat every 41 Å on a glide plane, which makes a split or spread core narrower than a lone one. One dislocation takes the defect.", "method": "Plane-wave PAW DFT in our DFT code, at 0 K, with no vibrations or spin–orbit coupling. Every run has a cutoff of 330 eV (the middle of its fade, and below the program's default for many elements), with our DFT code's larger frozen core for Ir, and Gaussian smearing of 0.25 eV. PBEsol relaxed the structures, at its own lattice. The values in r²SCAN and RPBE are single points on those, scaled to each one's own volume. Each supercell's energy follows our DFT code's search for lower electronic states, magnetic ones included. The reference is a perfect supercell of 243 atoms with the same length along the line. Forces are under 0.02 eV/Å, with the atoms over 11 Å across the line from the defect held, on a 1×1×2 k-mesh that is shifted by a quarter step. Half-shifted meshes of 2×3×8 and 3×3×8 in the two cells, run from the same moments with no new search, change PBEsol's binding by +0.02 eV, which is added to each method's value. They also decide between places within 0.08 eV.", "search": "At the core the learned potential PET-MAD made 42 relaxations, from unlike sites and from random leaps. DFT relaxed 5 structures: the lowest of those and some sites picked for their strain or bonding. The perfect crystal was searched likewise, with 1 in DFT.", "known_errors": "This kind of calculation narrowly missed its check against measurements. r²SCAN gave 9 of 13 bindings within a factor of 1.5 (median error 18%), while H in Al, N in Fe, O in Ta and Ag in Al were 36 to 70% too weak. Differences between like cases had 13 of 16 signs right, but a median error of 53%, where 50% was allowed. That covers only the hosts Al, Fe, Ni, Cu, Ag, Ta and W. In a test with embedded-atom potentials, this cell bound a vacancy 15% more strongly in Al and 26% more strongly in Cu than a cell over twice as wide. In 5 DFT repeats, a line at least half as long again changed the binding by 0.015 eV (3%) on average. In 11 random cases, a search twice as wide and from another seed changed none by over 0.03 eV (3%). On nine bindings in Al, Cu, Mo and W, eight of them in smaller cells, r²SCAN in VASP differed by 0.012 eV (2%) on average, and by at most 0.035 eV (9%). On 27 in Al, Nb and Ta it differed by 0.029 eV (4%) on average, and most for Fe, whose moments differed too: by 0.12 eV (14%) in Ta, and by 0.23 eV in Nb, where our DFT code found no binding. In 58 tests of r²SCAN, PBEsol and RPBE on small cells, these settings gave forces within 0.5% of those at 600 eV with the default cores.", "binding_energy_eV": {"PBEsol": 0.58, "r²SCAN": 0.61, "RPBE": 0.54}, "agreement": "All find attraction. They span 0.07 eV, or 12% of their mean size.", "by_place": {"about": "PBEsol's binding at each unlike place that it relaxed, on the relaxations' mesh, plus the finer meshes' change of the best place's binding. So the other rows can be 0.1 eV off.", "columns": ["x from the core's middle (Å)", "y", "the clean site's volume (% over the crystal's)", "nearest atoms", "binding (eV)"], "rows": [[-0.8, 1.3, 5.9, "12 Ir at 2.62–2.88 Å", 0.58], [-3.3, 1.3, 8.2, "13 Ir at 2.63–3.19 Å", 0.56], [0.2, -12.1, -0.2, "12 Ir at 2.68–2.72 Å", 0.03, "between the dislocations"], [-2.7, -3.2, -3.2, "12 Ir at 2.62–2.75 Å", -0.12], [-3.5, -0.8, -2.1, "12 Ir at 2.60–3.19 Å", -0.31]]}, "structures_in_PBEsol": {"about": "Of the main states. Atoms are given in Å from the guest, with z along the line, and at the core y normal to {111}. The crystal's nearest neighbours are 2.71 Å apart. A Löwdin charge depends on its basis, and suits only a comparison of the two places.", "clean_core": {"atoms_unlike_the_crystal's_by_common_neighbour_analysis_in_2.71_ang_of_line": {"hcp": 7, "other": 3}}, "at_the_core": {"ang_from_the_core's_middle": 1.5, "side": "away from the extra half-plane (stretched)", "clean_site's_Voronoi_volume_percent_over_the_crystal's": 5.9, "nearest_atoms": "12 Ir at 2.62–2.88 Å", "ang_off_its_site": 0.05, "host_atoms_that_moved_over_0.3_bonds": 0, "Lowdin_charge_e": 0.14, "moment_added_to_the_cell_muB": 0.0, "atoms": ["Ta 0.00 0.00 0.00", "Ir -0.45 -2.26 1.26", "Ir 0.04 0.04 -2.68", "Ir -0.91 2.20 -1.24", "Ir 0.04 0.02 2.69", "Ir 1.55 2.20 0.15", "Ir -0.44 -2.25 -1.50", "Ir -0.91 2.18 1.46", "Ir 1.80 -2.17 -0.17", "Ir 2.50 0.07 -1.32", "Ir -2.53 0.05 1.35", "Ir 2.50 0.05 1.40", "Ir -2.53 0.05 -1.36", "Ir -2.65 -2.25 -0.10", "Ir 1.57 2.22 -2.55", "Ir 1.80 -2.21 2.53", "Ir 1.56 2.21 2.86", "Ir 1.80 -2.20 -2.88", "Ir -3.39 2.23 0.08"]}, "in_the_perfect_crystal": {"nearest_atoms": "12 Ir at 2.68–2.71 Å", "ang_off_its_site": 0.0, "host_atoms_that_moved_over_0.3_bonds": 0, "Lowdin_charge_e": 0.09, "moment_added_to_the_cell_muB": 0.0, "atoms": ["Ta 0.00 0.00 0.00", "Ir 0.00 0.00 2.68", "Ir 0.00 0.00 -2.68", "Ir -1.57 -2.21 0.00", "Ir 1.57 2.21 0.00", "Ir 2.35 0.00 1.35", "Ir -2.35 0.00 -1.35", "Ir 0.79 -2.22 -1.35", "Ir -0.79 2.22 1.35", "Ir 0.78 -2.22 1.35", "Ir 2.35 0.00 -1.35", "Ir -2.35 0.00 1.35", "Ir -0.78 2.22 -1.35", "Ir -1.56 -2.21 -2.71", "Ir 1.56 2.21 2.71", "Ir -1.56 -2.21 2.71", "Ir 1.56 2.21 -2.71", "Ir 3.13 -2.21 0.00", "Ir -3.13 2.21 0.00"]}}, "run_times": ["PBEsol relaxation of the host alone in the dipole's cell, with a search for lower electronic states, in our DFT code (630 atoms): 256 s on one H200.", "a search of a defect's sites and shapes, with the learned potential PET-MAD, 2 runs (243 to 630 atoms): 79 to 188 s each on 16 vCPUs (Intel Xeon).", "PBEsol relaxation of the defect in the dipole's cell, with a search for lower electronic states, in our DFT code, 5 runs (630 atoms): 204 to 225 s each on one H100.", "PBEsol single point of the host alone in the dipole's cell, on a finer mesh, in our DFT code (630 atoms): 369 s on one H200.", "PBEsol single point of the defect in the dipole's cell, on a finer mesh, in our DFT code, 2 runs (630 atoms): 990 to 1,018 s each on one H100.", "r²SCAN single point of the defect in the dipole's cell, with a search for lower electronic states, in our DFT code (630 atoms): 303 s on one H100.", "r²SCAN single point of the host alone in the dipole's cell, with a search for lower electronic states, in our DFT code (630 atoms): 294 s on one H200.", "RPBE single point of the defect in the dipole's cell, with a search for lower electronic states, in our DFT code (630 atoms): 177 s on one H100.", "RPBE single point of the host alone in the dipole's cell, with a search for lower electronic states, in our DFT code (630 atoms): 198 s on one H200.", "PBEsol relaxation of the host alone in the perfect supercell, with a search for lower electronic states, in our DFT code (243 atoms): 751 s on 16 vCPUs (AMD EPYC).", "PBEsol relaxation of the defect in the perfect supercell, with a search for lower electronic states, in our DFT code (243 atoms): 715 s on 16 vCPUs (AMD EPYC).", "PBEsol single point of the host alone in the perfect supercell, on a finer mesh, in our DFT code (243 atoms): 41 s on one H200.", "PBEsol single point of the defect in the perfect supercell, on a finer mesh, in our DFT code (243 atoms): 63 s on one H200.", "r²SCAN single point of the defect in the perfect supercell, with a search for lower electronic states, in our DFT code (243 atoms): 1,097 s on 16 vCPUs (AMD EPYC).", "r²SCAN single point of the host alone in the perfect supercell, with a search for lower electronic states, in our DFT code (243 atoms): 1,219 s on 16 vCPUs (AMD EPYC).", "RPBE single point of the defect in the perfect supercell, with a search for lower electronic states, in our DFT code (243 atoms): 929 s on 16 vCPUs (AMD EPYC).", "RPBE single point of the host alone in the perfect supercell, with a search for lower electronic states, in our DFT code (243 atoms): 890 s on 16 vCPUs (AMD EPYC)."]}